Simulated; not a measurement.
{"material": "Pm-3m LaZn(100) on Pnma TaVO₅(100)", "family": "metals on semiconductors and insulators", "design": {"substrate": "TaVO5", "film": "LaZn", "fit": 1}, "method": "One abrupt interface between two stoichiometric slabs in vacuum, at 0 K, with the film strained to the substrate. Indices are on the axes of each space group's standard setting. Each crystal was relaxed beforehand in r²SCAN+rVV10 in VASP. The learned potential PET-MAD ranked its faces and endings, and with D3 chose the arrangement, and but for magnetic metals and some other magnets set the film's thinning and inner displacements and each slab's far face, which DFT holds as they are. r²SCAN+rVV10 in our DFT code (PAW, 480 eV, dipole correction) relaxed up to 6 Å on each side of the interface, and the same atoms of each slab alone, for up to three pairs of endings. The values are those of the pair with the highest work of separation less the cost of its two cuts, which is the potential's less what the bare slabs gain in DFT. Band edges are those of the unstrained bulk crystals in HSE06, plus any spin–orbit shift from r²SCAN in VASP, lined up by the atoms' potentials in each slab's middle, and followed to the interface along any field there.", "check_against_measurements": {"summary": "The barriers were compared with published measurements on 249 pairs, whatever face was measured and with a pair's two barriers related by its measured gap, and were 0.45 eV off for electrons and 0.53 for holes (root mean square), with the largest misses on wide gaps. Their differences between two substrates under one metal beat predicting none, though for electrons only narrowly without the gaps of over 5 eV, but those between two metals on one substrate didn't: they were 0.44 eV off against 0.38, though 70% of those measured at 0.2 eV or more had the right sign. The works were compared with those of 62 pairs, mostly from liquid drops on ceramics or glass and then raised by 28% (the median by which the solid metals' calculated surface energies exceed their liquids' measured surface tensions), and were 0.76 J/m² too high on average, most of all on nitrides, SiC and diamond, and their differences were worse than predicting none (1.04 against 0.54 J/m²). The dipole is unchecked. Where two metals' barriers were calculated to differ by 0.65 eV or more, the measured difference was typically a third of that, so a ranking of metals is the calculation's, and may not hold in real contacts. The 25 electron barriers that were calculated at 0.6 eV or less, with 1.5 eV or more for holes, were 0.5 eV too low on average. About a fifth of the library was added after this comparison: most of its magnets, ordered alloys and semimetals, every crystal of over 24 atoms, and those with Pr, Nd or a noble gas. Eleven electron barriers with those metals, seven of them Cr's, were then 0.77 eV off, or 0.43 without Cr on BN, which was 2.2 eV too low. Three more were stopped unfinished.", "properties": {"electron barrier": {"bar": "missed, with an error in a change of substrate of 0.63 eV, against a bar of 0.40 and 1.31 for predicting no change", "least_change_taken_as_resolved": "0.65 eV"}, "hole barrier": {"bar": "missed, with an error in a change of substrate of 0.80 eV, against a bar of 0.40 and 1.71 for predicting no change", "least_change_taken_as_resolved": "0.8 eV"}}, "failed": {"a barrier's change between two metals on one substrate": "an error of 0.44 eV, against a bar of 0.40 and 0.38 for predicting no change", "work of separation": "an error in a change of 1.04 J/m², against a bar of 0.45 and 0.54 for predicting no change"}}, "known_limit": "Against measurements of liquid metals on crystals with a gap, this method's works of separation did worse than predicting no change. They are those of ideal, clean faces, and can be many times the measured ones, above all on diamond, SiC and nitrides.", "warnings": ["Only those faces of TaVO₅ that have small cells were tried, so it may have one of lower energy.", "Nothing tests how far the two crystals would react in time, or whether this interface could be grown. Other faces, endings or oxygen contents can give very different values."], "caution": "Some of these results are doubtful; see the notes after them.", "substrate": {"formula": "TaVO5", "space_group": "Pnma", "lattice_lengths_A": [11.886, 5.54, 6.951], "face": "(100)", "cells_in_the_ending": 1, "outer_planes_before_relaxing": "O, V at 1.7 Å, O₂ at 2.1 Å, TaO at 2.7 Å", "on_the_relaxed_bare_face": "each element's outermost atom lies at a depth of 0.0 Å for O, 1.5 Å for V and 2.8 Å for Ta", "hse06_gap_eV": 3.5, "r2scan_rvv10_gap_without_spin_orbit_coupling_eV": 2.52, "spin_orbit_coupling_included": true, "bare_ionisation_energy_eV": 9.42, "bare_electron_affinity_eV": 5.92}, "film": {"formula": "LaZn", "space_group": "Pm-3m", "lattice_lengths_A": [3.736, 3.736, 3.736], "face": "(100)", "cells_in_the_ending": 1, "outer_planes_before_relaxing": "La, Zn at 1.9 Å", "on_the_relaxed_bare_face": "each element's outermost atom lies at a depth of 0.0 Å for La and 1.6 Å for Zn", "note": "The lattice lengths are the unstrained crystal's, and the bare levels the strained film's.", "bare_work_function_eV": 2.87}, "fit": "8 cells of LaZn(100) on 3 of TaVO₅(100), with [011] along [010], in 115.5 Å² and 232 atoms; the film is strained by +4.8% and −1.3% in the plane and −2.3% along its normal", "values": {"electron_barrier_eV": 0.07, "hole_barrier_eV": 3.43, "work_of_separation_J_per_m2": 2.54, "shortest_distance_across_A": 2.05, "interface_dipole_eV": -3.12}, "standard_errors": {"electron_barrier_eV": 0.2, "hole_barrier_eV": 0.2, "interface_dipole_eV": 0.2}, "definitions": {"electron_barrier_eV": "The substrate's conduction edge less the Fermi level.", "hole_barrier_eV": "The Fermi level less the substrate's valence edge.", "work_of_separation_J_per_m2": "The energy to part the interface into two relaxed slabs, with the film still strained.", "shortest_distance_across_A": "The shortest distance between an atom of the substrate and one of the film.", "interface_dipole_eV": "How far joining raises the film's levels against the substrate's, from where a common vacuum level puts them.", "standard_errors": "Rough allowances for tied endings, a field in a slab, charge in r²SCAN's bands or a semimetal's gap on the k-mesh. They aren't statistical, and leave out the method's own error."}, "search": ["the learned potential PET-MAD, with D3's dispersion, relaxed 32 placings of 2 pairs of endings, and has a work of separation of 2.45 J/m² for this one", "TaVO₅ ends, before relaxing and in one cell of its face, in O, V at 1.7 Å, O₂ at 2.1 Å, TaO at 2.7 Å", "LaZn ends, before relaxing and in one cell of its face, in La, Zn at 1.9 Å"], "other_endings": ["in the same DFT with LaZn ending in Zn, La at 1.9 Å, which ranks 0.95 J/m² behind: electron barrier 0.09 eV, hole barrier 3.41 eV, dipole −1.73 eV and work of separation 1.57 J/m², with a bare work function of 4.27 eV for LaZn and Zn–O nearest across (its joined cell's furthest atom, of Zn, moved 3.96 Å; less sure, for charge in r²SCAN's own bands, a rearranged joined cell, the start of a reaction or of mixing and an unsettled relaxation)"], "bonding": "shortest distance across 2.05 Å (Zn–O, the film's atom first); contacts within 1.17 times their covalent radii and 0.7 Å of both atoms' shortest: Zn–O 0.9 per nm² at 2.05 Å, La–O 28.6 per nm² at 2.23–2.96 Å, La–V 0.9 per nm² at 2.88 Å", "structure": {"cell_A": [[5.54, 0.0, 0.0], [0.0, 20.853, 0.0], [0.0, 0.0, 50.4]], "symbols": "O V O O O Ta O O Ta O O O V O O V O O O Ta O O Ta O O O V O O V O O O Ta O O Ta O O O V O O V O O O Ta O O Ta O O O V O O V O O O Ta O O Ta O O O V O O V O O O Ta O O Ta O O O V O O V O O O Ta O O Ta O O O V O O V O O O Ta O O Ta O O O V O O V O O O Ta O O Ta O O O V O O V O O O Ta O O Ta O O O V O O V O O O Ta O O Ta O O O V O O V O O O Ta O O Ta O O O V O Zn La Zn La Zn La Zn La Zn La Zn La Zn La Zn La Zn La Zn La Zn La Zn La Zn La Zn La Zn La Zn La Zn La Zn La Zn La Zn La Zn La Zn La Zn La Zn La Zn La Zn La Zn La Zn La Zn La Zn La Zn La Zn La", "substrate_atoms": 168, "positions_from_the_learned_potential_A": [[4.16, 6.66, 6.8], [4.14, 0.3, 8.26], [0.03, 1.33, 8.49], [2.7, 1.31, 8.46], [4.15, 5.91, 9.43], [1.38, 2.15, 9.57], [0.05, 3.51, 9.99], [2.74, 3.49, 9.97], [4.15, 4.49, 10.72], [1.39, 1.11, 11.07], [5.53, 5.71, 11.73], [2.74, 5.68, 11.72], [1.38, 6.56, 12.04], [4.15, 3.55, 12.51], [1.38, 0.18, 13.63], [4.15, 3.28, 14.22], [0.01, 2.4, 14.6], [2.76, 2.4, 14.6], [4.15, 4.74, 15.1], [1.38, 1.1, 15.36], [0.0, 0.0, 16.05], [2.77, 0.0, 16.05], [4.15, 5.85, 16.75], [1.38, 2.21, 17.01], [5.53, 4.56, 17.5], [2.78, 4.56, 17.5], [1.38, 3.67, 17.89], [4.15, 6.77, 18.48], [1.38, 3.3, 19.57], [4.15, 0.19, 20.16], [0.01, 1.08, 20.55], [2.76, 1.08, 20.55], [4.15, 5.68, 21.04], [1.38, 2.38, 21.3], [0.0, 3.48, 22.0], [2.77, 3.48, 22.0], [4.15, 4.57, 22.69], [1.38, 1.27, 22.95], [5.53, 5.87, 23.44], [2.78, 5.87, 23.44], [1.38, 6.76, 23.83], [4.15, 3.65, 24.42], [1.34, 0.41, 25.53], [4.32, 3.65, 26.08], [0.27, 2.94, 26.86], [3.05, 2.57, 26.6], [3.95, 5.32, 26.56], [1.64, 1.43, 27.17], [0.15, 0.35, 28.2], [2.94, 20.84, 27.8], [3.6, 6.08, 28.27], [2.07, 2.02, 29.12], [4.82, 4.58, 28.94], [2.11, 4.83, 28.53], [0.89, 3.54, 28.71], [0.91, 3.73, 30.67], [4.16, 13.61, 6.8], [4.14, 7.25, 8.26], [0.03, 8.28, 8.49], [2.7, 8.26, 8.46], [4.15, 12.87, 9.43], [1.38, 9.1, 9.57], [0.05, 10.46, 9.99], [2.74, 10.44, 9.97], [4.15, 11.44, 10.72], [1.39, 8.06, 11.07], [5.53, 12.66, 11.73], [2.74, 12.63, 11.72], [1.38, 13.51, 12.04], [4.15, 10.5, 12.51], [1.38, 7.13, 13.63], [4.15, 10.23, 14.22], [0.01, 9.35, 14.6], [2.76, 9.35, 14.6], [4.15, 11.7, 15.1], [1.38, 8.05, 15.36], [0.0, 6.95, 16.05], [2.77, 6.95, 16.05], [4.15, 12.8, 16.75], [1.38, 9.16, 17.01], [5.53, 11.51, 17.5], [2.78, 11.51, 17.5], [1.38, 10.62, 17.89], [4.15, 13.72, 18.48], [1.38, 10.25, 19.57], [4.15, 7.15, 20.16], [0.01, 8.03, 20.55], [2.76, 8.03, 20.55], [4.15, 12.63, 21.04], [1.38, 9.33, 21.3], [0.0, 10.43, 22.0], [2.77, 10.43, 22.0], [4.15, 11.53, 22.69], [1.38, 8.22, 22.95], [5.53, 12.82, 23.44], [2.78, 12.82, 23.44], [1.38, 13.71, 23.83], [4.15, 10.6, 24.42], [1.22, 6.96, 25.62], [3.58, 9.95, 25.87], [4.59, 8.6, 26.25], [1.95, 9.42, 25.82], [3.45, 11.09, 27.34], [0.84, 8.26, 26.98], [5.25, 7.3, 28.46], [2.43, 7.64, 28.16], [4.15, 12.63, 28.24], [0.51, 9.98, 27.93], [5.12, 11.82, 29.81], [2.64, 12.64, 29.66], [1.21, 11.52, 28.7], [2.11, 10.07, 29.83], [4.16, 20.57, 6.8], [4.14, 14.2, 8.26], [0.03, 15.23, 8.49], [2.7, 15.21, 8.46], [4.15, 19.82, 9.43], [1.38, 16.05, 9.57], [0.05, 17.42, 9.99], [2.74, 17.4, 9.97], [4.15, 18.39, 10.72], [1.39, 15.01, 11.07], [5.53, 19.61, 11.73], [2.74, 19.58, 11.72], [1.38, 20.47, 12.04], [4.15, 17.45, 12.51], [1.38, 14.08, 13.63], [4.15, 17.18, 14.22], [0.01, 16.3, 14.6], [2.76, 16.3, 14.6], [4.15, 18.65, 15.1], [1.38, 15.0, 15.36], [0.0, 13.9, 16.05], [2.77, 13.9, 16.05], [4.15, 19.75, 16.75], [1.38, 16.11, 17.01], [5.53, 18.46, 17.5], [2.78, 18.46, 17.5], [1.38, 17.57, 17.89], [4.15, 20.68, 18.48], [1.38, 17.2, 19.57], [4.15, 14.1, 20.16], [0.01, 14.98, 20.55], [2.76, 14.98, 20.55], [4.15, 19.58, 21.04], [1.38, 16.28, 21.3], [0.0, 17.38, 22.0], [2.77, 17.38, 22.0], [4.15, 18.48, 22.69], [1.38, 15.17, 22.95], [5.53, 19.77, 23.44], [2.78, 19.77, 23.44], [1.38, 20.66, 23.83], [4.15, 17.56, 24.42], [1.48, 14.0, 25.54], [4.16, 17.04, 26.02], [5.37, 15.91, 26.4], [2.6, 16.47, 26.51], [4.55, 18.58, 26.87], [1.48, 14.99, 27.16], [0.42, 13.34, 27.89], [3.18, 14.18, 27.69], [4.42, 19.76, 28.27], [1.02, 16.02, 28.8], [0.34, 18.87, 29.42], [3.1, 18.9, 29.53], [1.7, 17.39, 29.63], [3.1, 16.3, 30.49], [1.41, 3.28, 43.6], [4.18, 3.28, 41.99], [1.41, 3.28, 40.17], [4.17, 3.28, 38.35], [1.4, 3.28, 36.52], [3.96, 3.31, 34.56], [0.89, 3.13, 32.57], [3.46, 3.47, 30.53], [1.41, 8.49, 43.6], [4.18, 8.49, 41.99], [1.41, 8.5, 40.17], [4.17, 8.5, 38.35], [1.4, 8.5, 36.52], [4.29, 8.37, 34.15], [1.62, 8.37, 32.7], [4.12, 9.36, 29.52], [4.18, 5.88, 43.6], [1.41, 5.88, 41.99], [4.18, 5.89, 40.17], [1.4, 5.89, 38.35], [4.17, 5.89, 36.52], [1.37, 5.85, 34.59], [3.48, 6.43, 31.89], [0.78, 6.12, 30.38], [1.41, 13.7, 43.6], [4.18, 13.7, 41.99], [1.41, 13.71, 40.17], [4.17, 13.71, 38.35], [1.4, 13.71, 36.52], [4.24, 13.59, 34.83], [1.56, 13.62, 33.49], [3.94, 14.17, 30.98], [4.18, 11.1, 43.6], [1.41, 11.1, 41.99], [4.18, 11.1, 40.17], [1.4, 11.1, 38.35], [4.17, 11.1, 36.52], [1.39, 10.86, 34.9], [4.07, 11.2, 33.13], [1.34, 11.42, 31.49], [1.41, 18.92, 43.6], [4.18, 18.92, 41.99], [1.41, 18.92, 40.17], [4.17, 18.92, 38.35], [1.4, 18.92, 36.52], [4.24, 19.13, 34.76], [1.59, 19.04, 33.04], [4.52, 18.08, 31.24], [4.18, 16.31, 43.6], [1.41, 16.31, 41.99], [4.18, 16.32, 40.17], [1.4, 16.32, 38.35], [4.17, 16.32, 36.52], [1.37, 16.43, 35.15], [4.1, 16.26, 33.7], [1.37, 16.19, 32.21], [4.18, 0.67, 43.6], [1.41, 0.67, 41.99], [4.18, 0.68, 40.17], [1.4, 0.68, 38.35], [4.17, 0.68, 36.52], [1.37, 0.82, 34.51], [4.23, 0.66, 32.5], [1.64, 20.79, 30.18]], "relaxed_positions_A": [[4.16, 6.66, 6.8], [4.14, 0.3, 8.26], [0.03, 1.33, 8.49], [2.7, 1.31, 8.46], [4.15, 5.91, 9.43], [1.38, 2.15, 9.57], [0.05, 3.51, 9.99], [2.74, 3.49, 9.97], [4.15, 4.49, 10.72], [1.39, 1.11, 11.07], [5.53, 5.71, 11.73], [2.74, 5.68, 11.72], [1.38, 6.56, 12.04], [4.15, 3.55, 12.51], [1.38, 0.18, 13.63], [4.15, 3.28, 14.22], [0.01, 2.4, 14.6], [2.76, 2.4, 14.6], [4.15, 4.74, 15.1], [1.38, 1.1, 15.36], [0.0, 0.0, 16.05], [2.77, 0.0, 16.05], [4.15, 5.85, 16.75], [1.38, 2.21, 17.01], [5.53, 4.56, 17.5], [2.78, 4.56, 17.5], [1.38, 3.67, 17.89], [4.15, 6.77, 18.48], [1.38, 3.3, 19.57], [4.15, 0.19, 20.16], [0.01, 1.08, 20.55], [2.76, 1.08, 20.55], [4.15, 5.68, 21.04], [1.38, 2.38, 21.3], [0.0, 3.48, 22.0], [2.77, 3.48, 22.0], [4.15, 4.57, 22.69], [1.38, 1.27, 22.95], [5.53, 5.87, 23.44], [2.78, 5.87, 23.44], [1.38, 6.76, 23.83], [4.15, 3.65, 24.42], [1.36, 0.49, 25.49], [4.14, 3.77, 26.1], [-0.07, 2.92, 26.98], [2.7, 2.92, 26.59], [3.85, 5.56, 26.34], [1.45, 1.58, 27.09], [0.24, 0.21, 27.99], [2.93, 21.3, 27.8], [3.43, 6.37, 27.93], [1.62, 2.26, 29.08], [4.59, 5.0, 28.85], [1.96, 5.18, 28.52], [0.65, 3.85, 28.63], [0.86, 4.3, 30.67], [4.16, 13.61, 6.8], [4.14, 7.25, 8.26], [0.03, 8.28, 8.49], [2.7, 8.26, 8.46], [4.15, 12.87, 9.43], [1.38, 9.1, 9.57], [0.05, 10.46, 9.99], [2.74, 10.44, 9.97], [4.15, 11.44, 10.72], [1.39, 8.06, 11.07], [5.53, 12.66, 11.73], [2.74, 12.63, 11.72], [1.38, 13.51, 12.04], [4.15, 10.5, 12.51], [1.38, 7.13, 13.63], [4.15, 10.23, 14.22], [0.01, 9.35, 14.6], [2.76, 9.35, 14.6], [4.15, 11.7, 15.1], [1.38, 8.05, 15.36], [0.0, 6.95, 16.05], [2.77, 6.95, 16.05], [4.15, 12.8, 16.75], [1.38, 9.16, 17.01], [5.53, 11.51, 17.5], [2.78, 11.51, 17.5], [1.38, 10.62, 17.89], [4.15, 13.72, 18.48], [1.38, 10.25, 19.57], [4.15, 7.15, 20.16], [0.01, 8.03, 20.55], [2.76, 8.03, 20.55], [4.15, 12.63, 21.04], [1.38, 9.33, 21.3], [0.0, 10.43, 22.0], [2.77, 10.43, 22.0], [4.15, 11.53, 22.69], [1.38, 8.22, 22.95], [5.53, 12.82, 23.44], [2.78, 12.82, 23.44], [1.38, 13.71, 23.83], [4.15, 10.6, 24.42], [1.15, 6.98, 25.59], [3.57, 10.06, 25.94], [4.34, 8.37, 26.01], [1.79, 9.53, 25.7], [2.68, 10.91, 27.56], [0.63, 8.48, 26.68], [4.84, 7.67, 28.43], [2.05, 7.81, 28.05], [4.33, 12.2, 27.46], [-0.29, 10.28, 27.27], [4.62, 11.76, 29.39], [1.77, 12.34, 29.8], [0.95, 11.38, 28.45], [1.07, 9.81, 29.69], [4.16, 20.57, 6.8], [4.14, 14.2, 8.26], [0.03, 15.23, 8.49], [2.7, 15.21, 8.46], [4.15, 19.82, 9.43], [1.38, 16.05, 9.57], [0.05, 17.42, 9.99], [2.74, 17.4, 9.97], [4.15, 18.39, 10.72], [1.39, 15.01, 11.07], [5.53, 19.61, 11.73], [2.74, 19.58, 11.72], [1.38, 20.47, 12.04], [4.15, 17.45, 12.51], [1.38, 14.08, 13.63], [4.15, 17.18, 14.22], [0.01, 16.3, 14.6], [2.76, 16.3, 14.6], [4.15, 18.65, 15.1], [1.38, 15.0, 15.36], [0.0, 13.9, 16.05], [2.77, 13.9, 16.05], [4.15, 19.75, 16.75], [1.38, 16.11, 17.01], [5.53, 18.46, 17.5], [2.78, 18.46, 17.5], [1.38, 17.57, 17.89], [4.15, 20.68, 18.48], [1.38, 17.2, 19.57], [4.15, 14.1, 20.16], [0.01, 14.98, 20.55], [2.76, 14.98, 20.55], [4.15, 19.58, 21.04], [1.38, 16.28, 21.3], [0.0, 17.38, 22.0], [2.77, 17.38, 22.0], [4.15, 18.48, 22.69], [1.38, 15.17, 22.95], [5.53, 19.77, 23.44], [2.78, 19.77, 23.44], [1.38, 20.66, 23.83], [4.15, 17.56, 24.42], [1.73, 14.26, 25.41], [4.22, 17.04, 26.09], [5.47, 15.9, 26.64], [2.7, 16.53, 27.02], [4.73, 18.55, 26.89], [1.47, 14.9, 27.22], [0.53, 13.07, 27.33], [3.25, 13.79, 27.73], [4.21, 19.98, 28.0], [1.21, 15.13, 29.18], [0.61, 17.82, 29.71], [2.88, 18.88, 28.96], [2.03, 17.05, 28.87], [3.23, 16.4, 30.1], [1.14, 3.25, 43.45], [3.91, 3.25, 41.84], [1.15, 3.26, 40.02], [3.91, 3.26, 38.2], [1.14, 3.26, 36.37], [3.81, 3.23, 34.5], [0.56, 3.03, 32.25], [3.16, 3.8, 30.41], [1.14, 8.46, 43.45], [3.91, 8.46, 41.84], [1.15, 8.47, 40.02], [3.91, 8.47, 38.2], [1.14, 8.47, 36.37], [4.03, 8.52, 34.37], [1.46, 8.51, 32.84], [3.38, 9.54, 29.45], [3.91, 5.86, 43.45], [1.14, 5.86, 41.84], [3.92, 5.86, 40.02], [1.14, 5.86, 38.2], [3.91, 5.86, 36.37], [1.05, 5.84, 34.34], [3.35, 6.78, 31.96], [0.61, 6.64, 30.16], [1.14, 13.68, 43.45], [3.91, 13.68, 41.84], [1.15, 13.68, 40.02], [3.91, 13.68, 38.2], [1.14, 13.68, 36.37], [4.09, 13.61, 34.55], [1.51, 13.61, 33.16], [3.36, 13.87, 30.16], [3.91, 11.07, 43.45], [1.14, 11.07, 41.84], [3.92, 11.08, 40.02], [1.14, 11.08, 38.2], [3.91, 11.08, 36.37], [1.13, 11.0, 34.95], [3.31, 11.15, 32.86], [0.57, 11.22, 31.46], [1.14, 18.89, 43.45], [3.91, 18.89, 41.84], [1.15, 18.9, 40.02], [3.91, 18.9, 38.2], [1.14, 18.9, 36.37], [3.99, 19.03, 34.56], [1.34, 18.86, 32.93], [4.2, 18.47, 30.92], [3.91, 16.28, 43.45], [1.14, 16.28, 41.84], [3.92, 16.29, 40.02], [1.14, 16.29, 38.2], [3.91, 16.29, 36.37], [1.05, 16.35, 34.74], [3.7, 16.24, 33.19], [1.01, 16.04, 31.37], [3.91, 0.64, 43.45], [1.14, 0.64, 41.84], [3.92, 0.65, 40.02], [1.14, 0.65, 38.2], [3.91, 0.65, 36.37], [1.16, 0.77, 34.23], [4.0, 0.83, 32.35], [1.41, 20.86, 30.02]], "largest_force_eV_per_A": 0.077}, "notes_on_the_results": {"warnings": ["The Fermi level has reached r²SCAN's own conduction band, whose carriers hold it back, so the barriers are less sure. The edges are read just behind the relaxed atoms.", "The joined cell has rearranged, moving an atom of O in TaVO₅ by 2.6 Å and an atom of La in LaZn by 1.9 Å, and another search could end elsewhere."]}, "run_times": ["structure search with the learned potential PET-MAD and D3 (232 atoms): 892 s on 16 vCPUs (AMD EPYC).", "r²SCAN+rVV10 potentials and edges of a bulk crystal in our DFT code (28 atoms): 12 s on 16 vCPUs (Intel Xeon).", "HSE06 band edges of a bulk crystal in our DFT code (28 atoms): 8 s on 60 vCPUs (AMD EPYC).", "r²SCAN+rVV10 relaxation of a slab in our DFT code, 3 runs (232 atoms): 1,400 to 3,456 s each on 60 vCPUs (AMD EPYC).", "r²SCAN+rVV10 single point of a slab in our DFT code (232 atoms): 457 s on 60 vCPUs (AMD EPYC).", "r²SCAN+rVV10 relaxation of a slab in our DFT code (168 atoms): 252 s on 16 vCPUs (AMD EPYC).", "r²SCAN+rVV10 single point of a slab in our DFT code (168 atoms): 351 s on 16 vCPUs (AMD EPYC).", "r²SCAN+rVV10 relaxation of a slab in our DFT code, 2 runs (64 atoms): 408 to 815 s each on 16 vCPUs (AMD EPYC, Intel Xeon).", "r²SCAN+rVV10 single point of a slab in our DFT code, 2 runs (64 atoms): 402 to 858 s each on 16 vCPUs (AMD EPYC, Intel Xeon).", "r²SCAN+rVV10 relaxation of a slab in our DFT code (232 atoms): 3,899 s on 60 vCPUs (AMD EPYC).", "r²SCAN+rVV10 relaxation of a slab in our DFT code, 2 runs (232 atoms): 3,742 to 3,977 s each on 60 vCPUs (AMD EPYC).", "r²SCAN+rVV10 single point of a slab in our DFT code (232 atoms): 1,614 s on 60 vCPUs (AMD EPYC)."]}